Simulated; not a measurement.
{"formula": "Ba3Sr2Ti5O15", "space_group": "C2/m", "property": "relaxed structure and ground state", "method": {"name": "revPBE", "program": "dft", "in_general": "The crystal is relaxed with density functional theory in a plane-wave PAW code, using revPBE, a GGA functional, with spin. DFT starts from a learned potential's guess (PET-MAD or PET-OMat) where that lies near the starting structure, and from the starting structure too where the guess goes far. A few collinear magnetic orders are tried wherever a moment survives, and the relaxation keeps the starting symmetry unless such an order lowers it. All this is at 0 K, for perfectly ordered crystals, without zero-point energy, spin–orbit coupling, a Hubbard U or long-range dispersion forces.", "caveats": ["The real crystal has Ba and Sr at random. This is an ordered model of it, in a supercell of five formula units, which isn't cubic."]}, "values": {"volume_Å3_per_atom": 12.92, "density_g_per_cm3": 5.48, "formation_energy_eV_per_atom": -2.928, "band_gap_eV": 1.79, "least_direct_gap_eV": 1.9, "magnetic_order": "none"}, "structure": {"cell": {"a": 17.014, "b": 5.676, "c": 6.952, "beta": 105.8}, "sites": [["Ba", "2a", 0, 0, 0], ["Ba", "4i", 0.4002, 0, 0.6014], ["Sr", "4i", 0.1995, 0, 0.8008], ["Ti", "2c", 0, 0, 0.5], ["Ti", "4i", 0.2011, 0, 0.3001], ["Ti", "4i", 0.3978, 0, 0.0993], ["O", "2b", 0, 0.5, 0], ["O", "4f", 0.25, 0.25, 0.5], ["O", "4i", 0.1006, 0, 0.399], ["O", "4i", 0.2994, 0, 0.1993], ["O", "8j", 0.0521, 0.2476, 0.7], ["O", "8j", 0.1531, 0.2505, 0.0971]], "relaxed_in": "revPBE", "starting_structure": "a guess, made by putting Sr on some of the Ba sites of a supercell of BaTiO3", "before_relaxation": {"space_group": "C2/m", "cell": {"a": 16.793, "b": 5.598, "c": 6.856, "beta": 105.79}, "sites": [["Ba", "2a", 0, 0, 0], ["Ba", "4i", 0.4, 0, 0.6], ["Sr", "4i", 0.2, 0, 0.8], ["Ti", "2c", 0, 0, 0.5], ["Ti", "4i", 0.2, 0, 0.3], ["Ti", "4i", 0.4, 0, 0.1], ["O", "2b", 0, 0.5, 0], ["O", "4f", 0.25, 0.25, 0.5], ["O", "4i", 0.1, 0, 0.4], ["O", "4i", 0.3, 0, 0.2], ["O", "8j", 0.05, 0.25, 0.7], ["O", "8j", 0.15, 0.25, 0.1]]}}, "notes_on_the_results": {"notes": ["Relaxed Ba₃Sr₂Ti₅O₁₅: space group C2/m, 25 atoms in the primitive cell, 12.92 Å³ per atom, 5.48 g/cm³", "Neighbours: Ba1 and Ba2 have 12 O at 2.83 to 2.88 Å [BaO₁₂ cuboctahedron]. Sr has 12 O at 2.79 to 2.85 Å [SrO₁₂ cuboctahedron]. Ti1, Ti2 and Ti3 have 6 O at 1.98 to 2.04 Å [TiO₆ octahedron]. O1 has 2 Ti at 2.04 Å (180° apart) and 4 Ba (2 at 2.83 and 2 at 2.84 Å). O2 and O6 have 2 Ti at 1.99 to 2.01 Å (178 to 180° apart), 2 Ba at 2.84 to 2.88 Å and 2 Sr at 2.79 to 2.85 Å. O3 and O5 have 2 Ti at 2.01 to 2.02 Å (179 to 180° apart), 3 Ba at 2.83 to 2.87 Å and 1 Sr at 2.79 to 2.84 Å. O4 has 2 Ti at 1.98 Å (180° apart), 3 Sr (1 at 2.83 and 2 at 2.84 Å) and 1 Ba at 2.85 Å. The shortest Sr–Ti distance is 3.45 Å, Ba–Ti 3.46 Å and Ti–Ti 3.96 Å.", "Formation energy: −2.928 eV per atom, from bcc Ba (space group Im-3m), fcc Sr (space group Fm-3m, ferromagnetic in revPBE, unlike the real metal), hcp Ti (space group P6_3/mmc) and O₂ molecules.", "Magnetism: no moments survive from a start with parallel spins.", "Band gap (revPBE): 1.79 eV, indirect, from the zone-boundary point k = (1, 0, −0.5) to Γ. The least direct gap is 1.90 eV, at a point near k = (0.1, 0.06, 0.11). Here k is in the reciprocal axes of the conventional cell."]}, "run_times": {"this_calculation": ["The learned potential PET-MAD, first guess at the structure, which DFT may not use (25 atoms): 16 s on 4 vCPUs (AMD EPYC).", "revPBE single point (25 atoms, 36 k-points, spin-polarised): 27 s on 4 vCPUs (Intel Xeon).", "revPBE single point (25 atoms, 144 k-points): 12 s on 16 vCPUs (AMD EPYC).", "revPBE relaxation (25 atoms, 36 k-points, 7 steps): 9 s on 16 vCPUs (AMD EPYC).", "revPBE single point with band energies, 2 runs (25 atoms, 36 k-points): 8 s (bands at 86 k-points) and 8 s (bands at 81 k-points) on 16 vCPUs (AMD EPYC).", "revPBE single point with band energies, 2 runs (25 atoms, 36 k-points): 18 s (bands at 10 k-points) and 23 s (bands at 35 k-points) on 4 vCPUs (Intel Xeon).", "Together these used 15 vCPU-minutes."]}}